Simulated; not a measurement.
{"subject": "Segregation of Ti to the Σ7 (21-30)[0001] symmetric tilt boundary of Ru (hcp)", "series": ["Guests at the Σ7 (21-30)[0001] symmetric tilt boundary of Ru (hcp), in which the guest changes", "Ti at the grain boundaries of Ru (hcp), in which the boundary changes", "Ti at the Σ7 (21-30)[0001] symmetric tilt boundary of hcp metals, in which the host changes"], "method": "Plane-wave PAW r²SCAN, at a cutoff of 450 eV, with no spin–orbit coupling, zero-point energy or entropy. The periodic cell has 108 sites and one guest for every 0.61 nm² of the boundary, 8.3 Å from its images. Its size is fixed, and its second boundary, whose atoms are held, is 12.2 Å away. The learned potential PET-MAD proposed forms at the boundary from 31 starts. r²SCAN relaxed 7 of those forms, mostly the likeliest to be lowest. The perfect crystal, in a cell of 96 sites, was searched likewise. The starts had the guest both on sites and in holes, and an atom that it replaces goes to the perfect crystal. A guest beside a vacancy wasn't tried, and a large one may lie lower there. Relaxations ran to 0.015 eV/Å, looser than the program's default, on 6 k-points with a Gaussian smearing of 0.25 eV. Each energy is a single point on 39 k-points, at a smearing of 0.15 eV, with a search for lower electronic states, extrapolated to no smearing. In those the program solves a few k-points and interpolates to the rest, which isn't its default, and the search's trials take a coarser mesh. The other cells' meshes are about as dense. The other methods are such single points on r²SCAN's lowest structures, scaled to their own volume of Ru: PBEsol (360 eV, lengths × 0.9954) and RPBE (360 eV, lengths × 1.0116). Neighbours are an element's atoms up to 1.25 times as far as its nearest. A segregation energy is a form's energy less that of the guest's lowest form in the perfect crystal, so a negative one means that the boundary binds it. Whether the guest would dissolve or precipitate isn't tested.", "known_errors": "In our tests on 14 cases in metals, twice the area moved the lowest segregation energy by 0.04 eV on average (6% of the mean size, and at most 0.20 eV), and the change in the work of separation by 0.05 eV on average (5% of the mean size, and at most 0.39 eV). Harder searches on other potentials found a form over 0.05 eV lower, in the bulk or at the boundary, in none of 40 random cases, and on the faces in 1 of 40.", "lab_check": "This sort missed its lab check, of segregation energies in metals. Differences between guests' enthalpies in one metal were off by 0.43 eV, or 139% of their measured size. The median of three of our higher-energy boundaries stood for a polycrystal. Ours is the lowest site's energy at 0 K, while a measurement is made hot, and averages over many sites.", "clean_boundary": {"method": "r²SCAN", "crystal": "hcp", "sigma": 7, "disorientation_deg": 21.79, "energy_J_m2": 1.841, "excess_volume_A": 0.29, "work_of_separation_J_m2": 5.22, "roomiest_hole_radius_A": 2.02, "roomiest_hole_radius_in_the_bulk_A": 1.89, "repeat_in_coincidence_cells": 1, "found_by": "A search of 1,330 trials on interatomic potentials, ranked by the learned PET-MAD, varied the grains' slide, the boundary's number of atoms and its repeat, at the crystal's composition. r²SCAN relaxed the lowest candidates, and this is the lowest of those that ended soundly, or the simplest that ties with it."}, "in_the_perfect_crystal": [{"form": "in place of Ru", "r²SCAN": {"site_without_the_guest": {"neighbours": "12 Ru at a mean 2.67 Å", "Voronoi_volume_A3": 13.5}, "guest_to_neighbours_A": {"Ru": [2.66, 2.66, 2.66, 2.66, 2.66, 2.66, 2.72, 2.73, 2.73, 2.73, 2.73, 2.73]}, "guest_Voronoi_volume_A3": 13.8, "largest_move_of_the_host_A": 0.02, "guest_Bader_charge_e": 1.45, "guest_Hirshfeld_moment_muB": 0.0}, "PBEsol": {"guest_Hirshfeld_moment_muB": 0.0}, "RPBE": {"guest_Hirshfeld_moment_muB": 0.0}}], "at_the_boundary": [{"form": "in place of Ru, 1.0 Å from the plane (the roomiest site)", "such_places_per_nm2": 3.28, "r²SCAN": {"site_without_the_guest": {"neighbours": "13 Ru at a mean 2.87 Å", "Voronoi_volume_A3": 16.5}, "guest_to_neighbours_A": {"Ru": [2.66, 2.7, 2.73, 2.83, 2.83, 2.9, 2.9, 2.93, 2.93, 3.0, 3.0, 3.2, 3.28]}, "guest_Voronoi_volume_A3": 16.9, "largest_move_of_the_host_A": 0.08, "guest_Bader_charge_e": 1.49, "guest_Hirshfeld_moment_muB": 0.0, "segregation_energy_eV": -0.97}, "PBEsol": {"guest_Hirshfeld_moment_muB": 0.0}, "RPBE": {"guest_Hirshfeld_moment_muB": 0.0}}, {"form": "in place of Ru, 2.7 Å from the plane", "such_places_per_nm2": 3.28, "r²SCAN": {"site_without_the_guest": {"neighbours": "11 Ru at a mean 2.69 Å", "Voronoi_volume_A3": 14.5}, "guest_to_neighbours_A": {"Ru": [2.65, 2.65, 2.71, 2.71, 2.72, 2.72, 2.74, 2.75, 2.75, 2.91, 2.94]}, "guest_Voronoi_volume_A3": 15.3, "largest_move_of_the_host_A": 0.11, "guest_Bader_charge_e": 1.48, "guest_Hirshfeld_moment_muB": 0.0, "segregation_energy_eV": -0.54}}, {"form": "in place of Ru, 1.8 Å from the plane (the tightest site)", "such_places_per_nm2": 3.28, "r²SCAN": {"site_without_the_guest": {"neighbours": "11 Ru at a mean 2.64 Å", "Voronoi_volume_A3": 13.3}, "guest_to_neighbours_A": {"Ru": [2.37, 2.53, 2.53, 2.62, 2.62, 2.71, 2.76, 2.76, 2.77, 2.77, 2.94]}, "guest_Voronoi_volume_A3": 13.7, "largest_move_of_the_host_A": 0.09, "guest_Bader_charge_e": 1.42, "guest_Hirshfeld_moment_muB": 0.0, "segregation_energy_eV": -0.43}}, {"form": "in place of Ru, 0.8 Å from the plane", "such_places_per_nm2": 3.28, "r²SCAN": {"site_without_the_guest": {"neighbours": "12 Ru at a mean 2.73 Å", "Voronoi_volume_A3": 14.3}, "guest_to_neighbours_A": {"Ru": [2.6, 2.6, 2.68, 2.68, 2.68, 2.72, 2.77, 2.77, 2.86, 2.86, 2.91, 2.98]}, "guest_Voronoi_volume_A3": 14.7, "largest_move_of_the_host_A": 0.05, "guest_Bader_charge_e": 1.44, "guest_Hirshfeld_moment_muB": 0.0, "segregation_energy_eV": -0.42}}, {"form": "in place of Ru, 1.1 Å from the plane", "such_places_per_nm2": 3.28, "r²SCAN": {"site_without_the_guest": {"neighbours": "9 Ru at a mean 2.69 Å", "Voronoi_volume_A3": 15.2}, "guest_to_neighbours_A": {"Ru": [2.44, 2.61, 2.61, 2.73, 2.74, 2.77, 2.78, 2.92, 2.99, 2.99, 3.01]}, "guest_Voronoi_volume_A3": 15.5, "largest_move_of_the_host_A": 0.13, "guest_Bader_charge_e": 1.42, "guest_Hirshfeld_moment_muB": 0.0, "segregation_energy_eV": -0.41}}, {"form": "in place of Ru, 2.3 Å from the plane", "such_places_per_nm2": 3.28, "r²SCAN": {"site_without_the_guest": {"neighbours": "11 Ru at a mean 2.68 Å", "Voronoi_volume_A3": 14.2}, "guest_to_neighbours_A": {"Ru": [2.53, 2.64, 2.65, 2.66, 2.74, 2.74, 2.75, 2.75, 2.78, 2.91, 2.93]}, "guest_Voronoi_volume_A3": 14.9, "largest_move_of_the_host_A": 0.16, "guest_Bader_charge_e": 1.45, "guest_Hirshfeld_moment_muB": 0.0, "segregation_energy_eV": -0.36}}], "lowest_form": {"segregation_energy_eV": {"r²SCAN": -0.97, "PBEsol": -1.03, "RPBE": -0.94}, "agreement": "The methods agree on the sign. In r²SCAN, PBEsol and RPBE the boundary binds the guest. They span 0.09 eV, or 9% of the largest."}, "cohesion": {"method": "The cell is parted at the weakest cut that was found for the clean boundary (others may be as weak) by 13 Å of vacuum, with a dipole correction, and relaxed. The change in the work of separation is the guest's energy on the faces less that in its lowest form at the boundary (Rice and Wang's measure), so a positive one strengthens it and a negative one embrittles it. This is ideal brittle parting, with no plasticity, and it matters only as far as the guest gathers there. r²SCAN relaxed 4 of the potential's forms on the faces. Some places that would also draw an added Ru atom out of the perfect crystal aren't counted for an added guest.", "lab_check": "This sort passed its lab check, of the sign of a guest's effect on cohesion in metals. Most of those measurements are loose, and the size of the change is unchecked.", "doubts": ["Some of these results are doubtful; see the notes after them."], "with_the_guest_in_its_lowest_form_on_or_just_under_either_face": {"form": "in place of Ru, 0.5 Å beneath the outermost plane of a face, though open to the vacuum", "r²SCAN": {"site_without_the_guest": {"neighbours": "7 Ru at a mean 2.66 Å"}, "guest_to_neighbours_A": {"Ru": [2.57, 2.6, 2.6, 2.63, 2.71, 2.71, 2.8]}, "largest_move_of_the_host_A": 0.06, "guest_Bader_charge_e": 1.33, "guest_Hirshfeld_moment_muB": 0.02, "change_in_work_function_eV": -0.14, "segregation_energy_eV": -0.92}, "PBEsol": {"guest_Hirshfeld_moment_muB": 0.0}, "RPBE": {"guest_Hirshfeld_moment_muB": 0.0}, "change_in_work_of_separation_eV_per_guest": {"r²SCAN": 0.05, "PBEsol": -0.1, "RPBE": 0.04}, "at_this_coverage": {"r²SCAN": {"J_m2": 0.01, "percent_of_the_clean_work": 0.3}}, "agreement": "In PBEsol it lowers the work of separation of the boundary. In r²SCAN and RPBE the value is within 0.05 eV of zero. They span 0.15 eV, or 150% of the largest."}, "with_the_guest_left_where_that_cut_finds_it": {"form": "in place of Ru, 0.7 Å beneath the outermost plane of a face, though open to the vacuum", "r²SCAN": {"site_without_the_guest": {"neighbours": "8 Ru at a mean 2.63 Å"}, "guest_to_neighbours_A": {"Ru": [2.62, 2.62, 2.66, 2.66, 2.67, 2.72, 2.72, 2.75]}, "largest_move_of_the_host_A": 0.05, "guest_Bader_charge_e": 1.37, "guest_Hirshfeld_moment_muB": 0.07, "change_in_work_function_eV": -0.11, "segregation_energy_eV": -0.65}, "PBEsol": {"guest_Hirshfeld_moment_muB": 0.01}, "RPBE": {"guest_Hirshfeld_moment_muB": 0.02}, "change_in_work_of_separation_eV_per_guest": {"r²SCAN": 0.31, "PBEsol": 0.17, "RPBE": 0.28}, "at_this_coverage": {"r²SCAN": {"J_m2": 0.08, "percent_of_the_clean_work": 1.6}}, "agreement": "The methods agree on the sign. In r²SCAN, PBEsol and RPBE it raises the work of this parting, which isn't the easiest. They span 0.14 eV, or 45% of the largest."}, "notes_on_the_results": {"doubts": ["In r²SCAN, PBEsol and RPBE, on the faces, the cell without the guest is magnetic, which may be an artefact."]}}, "structure": {"about": "The lowest form at the boundary, relaxed in r²SCAN, in Å, from the guest outwards. The boundary is normal to z.", "cell": [[4.262, 7.154, 0.0], [-4.262, 7.154, 0.0], [0.0, 0.0, 24.483]], "atoms": "Ti 0.00 0.00 0.00; Ru 0.00 -2.66 -0.13; Ru 0.00 2.33 1.36; Ru 0.00 2.24 -1.57; Ru 2.14 0.85 1.64; Ru -2.14 0.85 1.64; Ru 2.15 0.74 -1.81; Ru -2.15 0.74 -1.81; Ru 2.16 -1.66 1.07; Ru -2.16 -1.66 1.07; Ru 2.14 -1.63 -1.32; Ru -2.15 -1.63 -1.32; Ru 0.00 0.31 3.18; Ru 0.00 -2.21 2.43; Ru 0.00 0.23 -3.41; Ru 0.00 -2.29 -2.66; Ru 2.12 2.86 -0.12; Ru -2.12 2.86 -0.12; Ru 2.13 -1.19 3.59; Ru -2.13 -1.19 3.59; Ru 0.00 4.46 -0.15; Ru 2.13 -1.29 -3.85; Ru -2.13 -1.29 -3.85; Ru 2.13 3.38 2.60; Ru -2.14 3.38 2.60; Ru 2.14 3.30 -2.80; Ru -2.14 3.30 -2.80; Ru 0.00 2.87 4.07; Ru 0.00 -4.79 1.36; Ru 2.13 1.34 4.33; Ru -2.13 1.34 4.33; Ru 0.00 2.80 -4.28; Ru 0.00 -4.93 -1.52; Ru 2.13 1.27 -4.56; Ru -2.13 1.27 -4.56; Ru 0.00 -1.71 5.04; Ru 0.00 4.93 2.43; Ru 0.00 4.85 -2.69; Ru 0.00 -1.81 -5.28; Ru 0.00 0.83 5.81; Ru 0.00 -4.27 4.07; Ru 0.00 0.74 -6.04; Ru 0.00 -4.36 -4.28; Ru -2.13 -3.24 5.29; Ru 2.13 -3.24 5.29; Ru 2.13 -0.69 6.22; Ru -2.13 -0.69 6.22; Ru 2.13 -3.34 -5.51; Ru -2.13 -3.34 -5.51; Ru 2.13 -0.78 -6.44; Ru -2.13 -0.78 -6.44; Ru 0.00 7.04 0.28; Ru 0.00 5.45 5.04; Ru 2.13 1.85 6.97; Ru -2.13 1.85 6.97; Ru 0.00 5.35 -5.28; Ru 0.00 -6.84 3.14; Ru 0.00 3.38 6.74; Ru 0.00 3.29 -6.97; Ru 2.13 1.75 -7.22; Ru -2.13 1.75 -7.22; Ru 0.00 -3.77 6.74; Ru 0.00 -6.93 -3.41; Ru 0.00 -1.22 7.70; Ru 0.00 -3.87 -6.97; Ru 0.00 -1.30 -7.92; Ru 0.00 1.34 8.40; Ru 0.00 -6.33 5.81; Ru 2.13 -2.75 7.97; Ru -2.13 -2.75 7.97; Ru 0.00 1.23 -8.67; Ru 0.00 -6.41 -6.03; Ru 2.13 -2.84 -8.18; Ru -2.13 -2.84 -8.18; Ru 2.13 -0.18 8.85; Ru -2.13 -0.18 8.85; Ru 2.13 -0.29 -9.12; Ru -2.13 -0.29 -9.12; Ru 0.00 5.93 7.70; Ru 0.00 5.86 -7.92; Ru 0.00 -3.23 9.45; Ru 2.13 2.35 9.56; Ru -2.13 2.35 9.56; Ru 0.00 -3.35 -9.65; Ru 0.00 -5.82 8.40; Ru 0.00 3.92 9.45; Ru 2.13 2.26 -9.82; Ru -2.13 2.26 -9.82; Ru 0.00 3.80 -9.65; Ru 0.00 -5.92 -8.67; Ru 0.00 -0.69 10.48; Ru 0.00 -0.83 -10.61; Ru 0.00 1.68 10.93; Ru 2.13 -2.15 10.73; Ru -2.13 -2.15 10.73; Ru 0.00 1.70 -11.18; Ru 2.13 -2.32 -10.88; Ru -2.13 -2.32 -10.88; Ru 2.13 0.15 -11.96; Ru -2.13 0.15 -11.96; Ru 0.00 -5.48 10.93; Ru 0.00 6.47 10.48; Ru 0.00 6.32 -10.61; Ru 0.00 -5.45 -11.18; Ru 0.00 -2.82 12.13; Ru 2.13 2.73 12.09; Ru -2.13 2.73 12.09; Ru 0.00 4.33 12.13"}, "run_times": ["relaxations with the learned potential PET-MAD, which propose the guest's sites, 3 runs (96 to 108 atoms): 87 to 136 s each on 16 vCPUs (AMD EPYC, Intel Xeon).", "r²SCAN relaxation, 13 runs (96 to 108 atoms): 79 to 528 s each on 8 vCPUs (AMD EPYC).", "r²SCAN single point, with a search for lower electronic states, in the DFT code, 2 runs (96 atoms): 659 to 1,084 s each on 8 vCPUs (AMD EPYC).", "PBEsol stresses of the perfect crystal, for its lattice, in the DFT code (2 atoms): 13 s on 16 vCPUs (AMD EPYC).", "PBEsol single point, with a search for lower electronic states, in the DFT code, 4 runs (96 to 108 atoms): 295 to 642 s each on 8 vCPUs (AMD EPYC).", "RPBE stresses of the perfect crystal, for its lattice, in the DFT code (2 atoms): 13 s on 16 vCPUs (AMD EPYC).", "RPBE single point, with a search for lower electronic states, in the DFT code, 4 runs (96 to 108 atoms): 255 to 738 s each on 8 vCPUs (AMD EPYC).", "r²SCAN single point, with a search for lower electronic states, in the DFT code, 10 runs (108 atoms): 36 to 113 s each on one H200.", "r²SCAN relaxation, in which at least one calculation stopped for want of memory: 272 s on 8 vCPUs (AMD EPYC).", "r²SCAN relaxation (108 atoms): 410 s on 16 vCPUs (AMD EPYC).", "r²SCAN relaxation, 4 runs (108 atoms): 23 to 30 s each on one H200.", "r²SCAN relaxation (108 atoms): 28 s on one H100.", "r²SCAN single point, with a search for lower electronic states, in the DFT code (108 atoms): 132 s on one H100.", "PBEsol single point, with a search for lower electronic states, in the DFT code, 2 runs (108 atoms): 47 to 59 s each on one H200.", "RPBE single point, with a search for lower electronic states, in the DFT code, 3 runs (108 atoms): 49 to 58 s each on one H200.", "PBEsol single point, with a search for lower electronic states, in the DFT code (108 atoms): 47 s on one H100."]}